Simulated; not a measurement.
{"formula": "CsAuTiSe3", "space_group": "C2/m", "property": "Bader charges", "method": {"name": "r²SCAN+rVV10, with Bader's analysis of the density", "program": "our DFT code", "known_error": "In our tests on over 100 crystals, our DFT code's and VASP's mean charges of an element differed by 0.01 e in the median, and by about 0.3 e at most, in perchlorates, where our DFT code's match a calculation with all the electrons."}, "notes": ["Sites are numbered by element in the order of the structure's list, and are given only where an element's atoms differ by 0.05 e or more.", "A Bader charge is not an oxidation state: in a salt it's usually smaller, and in an alloy it also counts how the atoms share the space.", "Our own script averages the atoms' charges, and gives any maximum of the density on a bond between two like atoms of a non-metal or metalloid to those atoms.", "The values leave out spin–orbit coupling."], "caution": "The crystal's structure or ground state is in some doubt; see the notes after the results.", "structure": {"cell": {"a": 14.633, "b": 7.614, "c": 7.102, "beta": 109.29}, "sites": [["Cs", "4i", 0.1548, 0, 0.7835], ["Au", "4g", 0, 0.2781, 0], ["Ti", "4i", 0.4314, 0, 0.6417], ["Se", "4i", 0.3906, 0, 0.2829], ["Se", "8j", 0.1441, 0.2412, 0.2905]], "relaxed_in": "r²SCAN+rVV10", "starting_structure": "a guess, made by putting other elements into another crystal's structure, and relaxing or resizing it with learned potentials"}, "values": {"mean_charges_e": {"Cs": 0.83, "Au": -0.18, "Ti": 1.68, "Se": -0.77}, "charges_of_unlike_sites_e": {"Se1": -0.95, "Se2": -0.69}, "mean_basin_volumes_Å3": {"Cs": 39.7, "Au": 27.5, "Ti": 10.4, "Se": 36.2}}, "ground_state": {"method": "r²SCAN+rVV10", "program": "our DFT code", "energy_above_hull_meV_per_atom": 29, "magnetic_order": "none"}, "notes_on_the_results": {"notes": ["The remaining notes are on the crystal's structure and ground state.", "At its size, the gap in r²SCAN+rVV10 is typically 20 to 40% too narrow, by our tests, and can be under half the real one."]}, "run_times": {"this_property": ["Our DFT code, r²SCAN+rVV10 single point with Bader charges (12 atoms, 120 k-points): 23 s on 16 vCPUs (Intel Xeon)."]}}